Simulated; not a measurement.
{"material": "Pbcn Rh₂O₃(100) on P6₃mc ZnO(11-20)", "family": "junctions of semiconductors and insulators", "design": {"substrate": "ZnO", "film": "Rh2O3", "fit": 1}, "method": "One abrupt interface between two stoichiometric slabs in vacuum, at 0 K, with the film strained to the substrate. Indices are on the axes of each space group's standard setting. Each crystal was relaxed beforehand in r²SCAN+rVV10 in VASP. The learned potential PET-MAD ranked its faces and endings, and with D3 chose the arrangement, and but for magnetic metals and some other magnets set the film's thinning and inner displacements and each slab's far face, which DFT holds as they are. r²SCAN+rVV10 in our DFT code (PAW, 480 eV, dipole correction) relaxed up to 6 Å on each side of the interface, and the same atoms of each slab alone, for up to three pairs of endings. The values are those of the pair with the highest work of separation less the cost of its two cuts, which is the potential's less what the bare slabs gain in DFT. Band edges are those of the unstrained bulk crystals in HSE06, plus any spin–orbit shift from r²SCAN in VASP, lined up by the atoms' potentials in each slab's middle, and followed to the interface along any field there.", "check_against_measurements": {"summary": "The valence offsets were compared with published measurements on 103 pairs, whatever face was measured, and the conduction offsets on 40, many of them derived from measured gaps. They were 0.91 and 0.93 eV off (root mean square). Half of the valence offsets were within 0.38 eV, but 19 missed by over 1 eV, and the worst by 3.9 eV. Sorted afterwards, those with a face that is said to be made neutral by a partly filled plane, or with a warning of a field, did no better than predicting no change, and those with a gap of over 6 eV were about 1.2 eV off. The work and the dipole are unchecked. About a fifth of the library was added after this comparison: most of its magnets, ordered alloys and semimetals, every crystal of over 24 atoms, and those with Pr, Nd or a noble gas.", "properties": {"valence offset": {"bar": "missed, with a mean error in a change of 0.92 eV, against a bar of 0.35 and 1.76 for predicting no change", "least_change_taken_as_resolved": "0.95 eV"}, "conduction offset": {"bar": "missed, with a mean error in a change of 0.70 eV, against a bar of 0.35 and 1.42 for predicting no change", "least_change_taken_as_resolved": "0.95 eV"}}}, "warnings": ["Nothing tests how far the two crystals would react in time, or whether this interface could be grown. Other faces, endings or oxygen contents can give very different values."], "caution": "Some of these results are doubtful; see the notes after them.", "substrate": {"formula": "ZnO", "space_group": "P6_3mc", "lattice_lengths_A": [3.232, 3.232, 5.202], "face": "(11-20)", "cells_in_the_ending": 1, "outer_planes_before_relaxing": "Zn₂O₂, Zn₂O₂ at 1.6 Å", "on_the_relaxed_bare_face": "each element's outermost atom lies at a depth of 0.0 Å for O and 0.2 Å for Zn", "hse06_gap_eV": 2.52, "r2scan_rvv10_gap_without_spin_orbit_coupling_eV": 1.19, "spin_orbit_coupling_included": true, "bare_ionisation_energy_eV": 7.19, "bare_electron_affinity_eV": 4.67}, "film": {"formula": "Rh2O3", "space_group": "Pbcn", "lattice_lengths_A": [7.244, 5.177, 5.38], "face": "(100)", "cells_in_the_ending": 1, "outer_planes_before_relaxing": "O₂, Rh₂ at 0.3 Å, O₂ at 1.1 Å, Rh₂ at 1.9 Å", "on_the_relaxed_bare_face": "each element's outermost atom lies at a depth of 0.0 Å for O and 0.3 Å for Rh", "note": "The lattice lengths are the unstrained crystal's, and the bare levels the strained film's.", "hse06_gap_eV": 2.56, "r2scan_rvv10_gap_without_spin_orbit_coupling_eV": 0.99, "spin_orbit_coupling_included": true, "bare_ionisation_energy_eV": 6.05, "bare_electron_affinity_eV": 3.48}, "fit": "1 cell of Rh₂O₃(100) on 1 of ZnO(11-20), with [010] along [0001], in 29.1 Å² and 126 atoms; the film is strained by +4.0% and +0.5% in the plane and −1.4% along its normal", "values": {"valence_offset_eV": 1.14, "conduction_offset_eV": 1.18, "work_of_separation_J_per_m2": 2.54, "shortest_distance_across_A": 2.0, "interface_dipole_eV": -0.0, "alignment": "staggered (type II), with the lower conduction edge in ZnO and the higher valence edge in Rh₂O₃"}, "standard_errors": {"valence_offset_eV": 0.2, "conduction_offset_eV": 0.2, "interface_dipole_eV": 0.2}, "definitions": {"valence_offset_eV": "The film's valence edge less the substrate's.", "conduction_offset_eV": "The film's conduction edge less the substrate's.", "work_of_separation_J_per_m2": "The energy to part the interface into two relaxed slabs, with the film still strained.", "shortest_distance_across_A": "The shortest distance between an atom of the substrate and one of the film.", "interface_dipole_eV": "How far joining raises the film's levels against the substrate's, from where a common vacuum level puts them.", "standard_errors": "Rough allowances for tied endings, a field in a slab, charge in r²SCAN's bands or a semimetal's gap on the k-mesh. They aren't statistical, and leave out the method's own error."}, "search": ["the learned potential PET-MAD, with D3's dispersion, relaxed 32 placings, and has a work of separation of 2.55 J/m² for this one", "ZnO ends, before relaxing and in one cell of its face, in Zn₂O₂, Zn₂O₂ at 1.6 Å", "Rh₂O₃ ends, before relaxing and in one cell of its face, in O₂, Rh₂ at 0.3 Å, O₂ at 1.1 Å, Rh₂ at 1.9 Å"], "other_endings": [], "bonding": "shortest distance across 2.00 Å (O–Zn, the film's atom first); contacts within 1.17 times their covalent radii and 0.7 Å of both atoms' shortest: O–Zn 6.9 per nm² at 2.00–2.03 Å, Rh–O 6.9 per nm² at 2.08–2.10 Å", "structure": {"cell_A": [[5.202, 0.0, 0.0], [0.0, 5.598, 0.0], [0.0, 0.0, 60.48]], "symbols": "Zn Zn O O Zn Zn O O Zn Zn O O Zn Zn O O Zn Zn O O Zn Zn O O Zn Zn O O Zn Zn O O Zn Zn O O Zn Zn O O Zn Zn O O Zn Zn O O Zn Zn O O Zn Zn O O O O Rh Rh O O Rh Rh O O O O Rh Rh O O Rh Rh O O O O Rh Rh O O Rh Rh O O O O Rh Rh O O Rh Rh O O O O Rh Rh O O Rh Rh O O O O Rh Rh O O Rh Rh O O O O Rh Rh O O Rh Rh O O", "substrate_atoms": 56, "positions_from_the_learned_potential_A": [[5.06, 0.71, 7.4], [2.47, 4.9, 7.4], [3.24, 0.98, 7.15], [0.64, 4.63, 7.15], [5.2, 3.69, 8.72], [2.6, 1.91, 8.72], [3.23, 3.76, 8.77], [0.63, 1.84, 8.77], [5.19, 0.92, 10.4], [2.59, 4.68, 10.4], [3.22, 0.95, 10.37], [0.62, 4.65, 10.37], [0.0, 3.73, 11.99], [2.6, 1.87, 11.99], [3.23, 3.73, 11.99], [0.63, 1.87, 11.99], [0.0, 0.93, 13.61], [2.6, 4.66, 13.61], [3.23, 0.93, 13.61], [0.63, 4.66, 13.61], [0.0, 3.73, 15.22], [2.6, 1.87, 15.22], [3.23, 3.73, 15.22], [0.63, 1.87, 15.22], [0.0, 0.93, 16.84], [2.6, 4.66, 16.84], [3.23, 0.93, 16.84], [0.63, 4.66, 16.84], [0.0, 3.73, 18.45], [2.6, 1.87, 18.45], [3.23, 3.73, 18.45], [0.63, 1.87, 18.45], [0.0, 0.93, 20.07], [2.6, 4.66, 20.07], [3.23, 0.93, 20.07], [0.63, 4.66, 20.07], [0.0, 3.73, 21.69], [2.6, 1.87, 21.69], [3.23, 3.73, 21.69], [0.63, 1.87, 21.69], [5.2, 0.92, 23.27], [2.6, 4.66, 23.3], [3.22, 0.93, 23.3], [0.63, 4.66, 23.3], [5.2, 3.71, 24.89], [2.58, 1.88, 24.89], [3.22, 3.74, 24.93], [0.61, 1.85, 24.89], [5.16, 0.89, 26.46], [2.62, 4.68, 26.55], [3.19, 0.95, 26.53], [0.65, 4.66, 26.5], [0.07, 3.74, 28.08], [2.58, 1.9, 28.11], [3.33, 3.76, 28.14], [0.53, 1.82, 28.03], [2.22, 4.97, 53.33], [1.16, 2.17, 53.33], [2.91, 1.24, 53.01], [0.48, 4.04, 53.01], [4.01, 2.84, 52.38], [4.58, 0.05, 52.38], [0.37, 1.62, 51.56], [3.02, 4.42, 51.56], [1.16, 3.63, 51.2], [2.24, 0.83, 51.2], [4.83, 0.79, 49.79], [3.76, 3.59, 49.79], [0.39, 4.43, 49.47], [3.01, 1.63, 49.47], [1.97, 0.06, 48.71], [1.42, 2.86, 48.71], [3.0, 4.1, 47.95], [0.39, 1.29, 47.95], [3.75, 2.11, 47.64], [4.84, 4.91, 47.64], [2.24, 4.92, 46.22], [1.15, 2.11, 46.21], [2.99, 1.3, 45.9], [0.4, 4.1, 45.9], [4.02, 2.86, 45.14], [4.58, 0.06, 45.14], [0.4, 1.62, 44.38], [3.0, 4.42, 44.38], [1.16, 3.61, 44.07], [2.24, 0.81, 44.07], [4.84, 0.8, 42.64], [3.75, 3.61, 42.64], [0.4, 4.42, 42.33], [3.0, 1.62, 42.33], [1.98, 0.06, 41.57], [1.42, 2.86, 41.57], [3.0, 4.1, 40.81], [0.39, 1.29, 40.81], [3.75, 2.11, 40.5], [4.84, 4.91, 40.5], [2.24, 4.92, 39.07], [1.15, 2.11, 39.07], [2.99, 1.3, 38.76], [0.4, 4.1, 38.76], [4.02, 2.86, 38.0], [4.58, 0.06, 38.0], [0.4, 1.62, 37.23], [3.0, 4.42, 37.24], [1.16, 3.61, 36.93], [2.24, 0.81, 36.93], [4.84, 0.8, 35.5], [3.75, 3.61, 35.5], [0.4, 4.42, 35.19], [3.0, 1.62, 35.19], [1.98, 0.06, 34.43], [1.42, 2.86, 34.43], [3.01, 4.1, 33.66], [0.39, 1.29, 33.67], [3.75, 2.12, 33.34], [4.85, 4.93, 33.34], [2.28, 4.92, 31.92], [1.14, 2.08, 31.96], [3.02, 1.3, 31.59], [0.4, 4.13, 31.6], [4.04, 2.89, 30.79], [4.6, 0.08, 30.74], [0.49, 1.71, 30.1], [2.97, 4.47, 30.07], [1.16, 3.61, 29.8], [2.27, 0.8, 29.75]], "relaxed_positions_A": [[5.06, 0.71, 7.4], [2.47, 4.9, 7.4], [3.24, 0.98, 7.15], [0.64, 4.63, 7.15], [5.2, 3.69, 8.72], [2.6, 1.91, 8.72], [3.23, 3.76, 8.77], [0.63, 1.84, 8.77], [5.19, 0.92, 10.4], [2.59, 4.68, 10.4], [3.22, 0.95, 10.37], [0.62, 4.65, 10.37], [0.0, 3.73, 11.99], [2.6, 1.87, 11.99], [3.23, 3.73, 11.99], [0.63, 1.87, 11.99], [0.0, 0.93, 13.61], [2.6, 4.66, 13.61], [3.23, 0.93, 13.61], [0.63, 4.66, 13.61], [0.0, 3.73, 15.22], [2.6, 1.87, 15.22], [3.23, 3.73, 15.22], [0.63, 1.87, 15.22], [0.0, 0.93, 16.84], [2.6, 4.66, 16.84], [3.23, 0.93, 16.84], [0.63, 4.66, 16.84], [0.0, 3.73, 18.45], [2.6, 1.87, 18.45], [3.23, 3.73, 18.45], [0.63, 1.87, 18.45], [0.0, 0.93, 20.07], [2.6, 4.66, 20.07], [3.23, 0.93, 20.07], [0.63, 4.66, 20.07], [0.0, 3.73, 21.69], [2.6, 1.87, 21.69], [3.23, 3.73, 21.69], [0.63, 1.87, 21.69], [5.19, 0.92, 23.28], [2.6, 4.66, 23.31], [3.22, 0.93, 23.3], [0.63, 4.66, 23.3], [5.2, 3.71, 24.9], [2.58, 1.88, 24.9], [3.23, 3.74, 24.93], [0.62, 1.85, 24.88], [5.16, 0.88, 26.46], [2.63, 4.68, 26.56], [3.2, 0.95, 26.52], [0.66, 4.65, 26.5], [0.09, 3.73, 28.09], [2.6, 1.91, 28.12], [3.35, 3.76, 28.14], [0.54, 1.82, 28.02], [2.23, 4.97, 53.31], [1.17, 2.17, 53.31], [2.91, 1.24, 52.99], [0.48, 4.04, 52.99], [4.02, 2.85, 52.36], [4.58, 0.05, 52.36], [0.37, 1.62, 51.54], [3.02, 4.42, 51.54], [1.16, 3.64, 51.18], [2.24, 0.83, 51.18], [4.84, 0.79, 49.77], [3.76, 3.59, 49.77], [0.39, 4.43, 49.45], [3.01, 1.63, 49.45], [1.97, 0.06, 48.7], [1.42, 2.86, 48.7], [3.0, 4.1, 47.94], [0.4, 1.3, 47.93], [3.75, 2.11, 47.63], [4.84, 4.91, 47.63], [2.24, 4.92, 46.2], [1.15, 2.12, 46.2], [3.0, 1.3, 45.89], [0.4, 4.1, 45.89], [4.02, 2.86, 45.12], [4.58, 0.06, 45.12], [0.4, 1.63, 44.36], [3.0, 4.43, 44.36], [1.16, 3.61, 44.06], [2.24, 0.81, 44.06], [4.85, 0.81, 42.62], [3.76, 3.61, 42.62], [0.4, 4.42, 42.32], [3.0, 1.62, 42.32], [1.98, 0.06, 41.55], [1.42, 2.86, 41.56], [3.0, 4.1, 40.79], [0.4, 1.3, 40.79], [3.75, 2.11, 40.48], [4.84, 4.91, 40.48], [2.24, 4.92, 39.05], [1.15, 2.12, 39.05], [3.0, 1.3, 38.74], [0.4, 4.1, 38.74], [4.02, 2.86, 37.98], [4.58, 0.06, 37.98], [0.4, 1.63, 37.22], [3.0, 4.43, 37.22], [1.16, 3.61, 36.91], [2.24, 0.81, 36.91], [4.85, 0.81, 35.48], [3.76, 3.61, 35.48], [0.4, 4.42, 35.17], [3.0, 1.62, 35.17], [1.98, 0.06, 34.42], [1.43, 2.86, 34.42], [3.01, 4.11, 33.65], [0.4, 1.3, 33.67], [3.77, 2.13, 33.33], [4.84, 4.93, 33.33], [2.28, 4.94, 31.93], [1.15, 2.08, 31.96], [3.03, 1.32, 31.58], [0.4, 4.14, 31.6], [4.04, 2.89, 30.79], [4.61, 0.09, 30.74], [0.49, 1.71, 30.09], [2.97, 4.48, 30.08], [1.18, 3.61, 29.8], [2.27, 0.8, 29.75]], "largest_force_eV_per_A": 0.051}, "notes_on_the_results": {"warnings": ["In r²SCAN's narrower gaps the two crystals' bands overlap, so charge that passes between them may make the offsets too small."]}, "run_times": ["structure search with the learned potential PET-MAD and D3 (126 atoms): 277 s on 16 vCPUs (AMD EPYC).", "r²SCAN+rVV10 potentials and edges of a bulk crystal in our DFT code, 2 runs (4 to 20 atoms): 4 to 10 s each on 16 vCPUs (AMD EPYC).", "HSE06 band edges of a bulk crystal in our DFT code (4 atoms): 13 s on 16 vCPUs (Intel Xeon).", "HSE06 band edges of a bulk crystal in our DFT code (20 atoms): 6 s on 60 vCPUs (AMD EPYC).", "r²SCAN+rVV10 relaxation of a slab in our DFT code, 3 runs (56 to 126 atoms): 48 to 503 s each on 16 vCPUs (AMD EPYC).", "r²SCAN+rVV10 single point of a slab in our DFT code, 3 runs (56 to 126 atoms): 36 to 122 s each on 16 vCPUs (AMD EPYC)."]}